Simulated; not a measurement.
{"material": "P4₂/mnm IrO₂(100) on I-42d AgInTe₂(110)", "family": "metals on semiconductors and insulators", "design": {"substrate": "AgInTe2", "film": "IrO2", "fit": 1}, "method": "One abrupt interface between two stoichiometric slabs in vacuum, at 0 K, with the film strained to the substrate. Indices are on the axes of each space group's standard setting. Each crystal was relaxed beforehand in r²SCAN+rVV10 in VASP. The learned potential PET-MAD ranked its faces and endings, and with D3 chose the arrangement, and but for magnetic metals and some other magnets set the film's thinning and inner displacements and each slab's far face, which DFT holds as they are. r²SCAN+rVV10 in our DFT code (PAW, 480 eV, dipole correction) relaxed up to 6 Å on each side of the interface, and the same atoms of each slab alone, for up to three pairs of endings. The values are those of the pair with the highest work of separation less the cost of its two cuts, which is the potential's less what the bare slabs gain in DFT. Band edges are those of the unstrained bulk crystals in HSE06, plus any spin–orbit shift from r²SCAN in VASP, lined up by the atoms' potentials in each slab's middle, and followed to the interface along any field there.", "check_against_measurements": {"summary": "The barriers were compared with published measurements on 249 pairs, whatever face was measured and with a pair's two barriers related by its measured gap, and were 0.45 eV off for electrons and 0.53 for holes (root mean square), with the largest misses on wide gaps. Their differences between two substrates under one metal beat predicting none, though for electrons only narrowly without the gaps of over 5 eV, but those between two metals on one substrate didn't: they were 0.44 eV off against 0.38, though 70% of those measured at 0.2 eV or more had the right sign. The works were compared with those of 62 pairs, mostly from liquid drops on ceramics or glass and then raised by 28% (the median by which the solid metals' calculated surface energies exceed their liquids' measured surface tensions), and were 0.76 J/m² too high on average, most of all on nitrides, SiC and diamond, and their differences were worse than predicting none (1.04 against 0.54 J/m²). The dipole is unchecked. Where two metals' barriers were calculated to differ by 0.65 eV or more, the measured difference was typically a third of that, so a ranking of metals is the calculation's, and may not hold in real contacts. The 25 electron barriers that were calculated at 0.6 eV or less, with 1.5 eV or more for holes, were 0.5 eV too low on average. About a fifth of the library was added after this comparison: most of its magnets, ordered alloys and semimetals, every crystal of over 24 atoms, and those with Pr, Nd or a noble gas. Eleven electron barriers with those metals, seven of them Cr's, were then 0.77 eV off, or 0.43 without Cr on BN, which was 2.2 eV too low. Three more were stopped unfinished.", "properties": {"electron barrier": {"bar": "missed, with an error in a change of substrate of 0.63 eV, against a bar of 0.40 and 1.31 for predicting no change", "least_change_taken_as_resolved": "0.65 eV"}, "hole barrier": {"bar": "missed, with an error in a change of substrate of 0.80 eV, against a bar of 0.40 and 1.71 for predicting no change", "least_change_taken_as_resolved": "0.8 eV"}}, "failed": {"a barrier's change between two metals on one substrate": "an error of 0.44 eV, against a bar of 0.40 and 0.38 for predicting no change", "work of separation": "an error in a change of 1.04 J/m², against a bar of 0.45 and 0.54 for predicting no change"}}, "known_limit": "Against measurements of liquid metals on crystals with a gap, this method's works of separation did worse than predicting no change. They are those of ideal, clean faces, and can be many times the measured ones, above all on diamond, SiC and nitrides. Our DFT code often warns that a k-mesh, which is shifted off Γ, lacks the crystal's symmetry. For 107 bulk crystals with that warning, the HSE06 gaps were within 0.1 eV of VASP's. Its effect on the slabs is untested.", "warnings": ["Nothing tests how far the two crystals would react in time, or whether this interface could be grown. Other faces, endings or oxygen contents can give very different values."], "caution": "Some of these results are doubtful; see the notes after them.", "substrate": {"formula": "AgInTe2", "space_group": "I-42d", "lattice_lengths_A": [6.496, 6.496, 12.691], "face": "(110)", "cells_in_the_ending": 1, "outer_planes_before_relaxing": "AgInTe₂, AgInTe₂ at 2.3 Å", "on_the_relaxed_bare_face": "each element's outermost atom lies at a depth of 0.0 Å for Te, 1.2 Å for In and 1.2 Å for Ag", "hse06_gap_eV": 0.8, "r2scan_rvv10_gap_without_spin_orbit_coupling_eV": 0.55, "spin_orbit_coupling_included": true, "bare_ionisation_energy_eV": 5.24, "bare_electron_affinity_eV": 4.44}, "film": {"formula": "IrO2", "space_group": "P4_2/mnm", "lattice_lengths_A": [4.47, 4.47, 3.159], "face": "(100)", "cells_in_the_ending": 1, "outer_planes_before_relaxing": "O, Ir at 0.9 Å, O at 1.7 Å, O at 2.2 Å", "on_the_relaxed_bare_face": "each element's outermost atom lies at a depth of 0.0 Å for O and 0.9 Å for Ir", "note": "The lattice lengths are the unstrained crystal's, and the bare levels the strained film's.", "bare_work_function_eV": 6.26}, "fit": "4 cells of IrO₂(100) on 1 of AgInTe₂(110), with [01-2] along [1-11], in 58.3 Å² and 112 atoms; the film is strained by +2.8% and +0.4% in the plane and −2.5% along its normal", "values": {"electron_barrier_eV": 0.85, "hole_barrier_eV": -0.05, "work_of_separation_J_per_m2": 1.35, "shortest_distance_across_A": 2.17, "interface_dipole_eV": 0.96}, "standard_errors": {"electron_barrier_eV": 0.2, "hole_barrier_eV": 0.2, "interface_dipole_eV": 0.2}, "definitions": {"electron_barrier_eV": "The substrate's conduction edge less the Fermi level.", "hole_barrier_eV": "The Fermi level less the substrate's valence edge.", "work_of_separation_J_per_m2": "The energy to part the interface into two relaxed slabs, with the film still strained.", "shortest_distance_across_A": "The shortest distance between an atom of the substrate and one of the film.", "interface_dipole_eV": "How far joining raises the film's levels against the substrate's, from where a common vacuum level puts them.", "standard_errors": "Rough allowances for tied endings, a field in a slab, charge in r²SCAN's bands or a semimetal's gap on the k-mesh. They aren't statistical, and leave out the method's own error."}, "search": ["the learned potential PET-MAD, with D3's dispersion, relaxed 32 placings, and has a work of separation of 1.12 J/m² for this one", "AgInTe₂ ends, before relaxing and in one cell of its face, in AgInTe₂, AgInTe₂ at 2.3 Å", "IrO₂ ends, before relaxing and in one cell of its face, in O, Ir at 0.9 Å, O at 1.7 Å, O at 2.2 Å"], "other_endings": [], "bonding": "shortest distance across 2.17 Å (O–In, the film's atom first); contacts within 1.17 times their covalent radii and 0.7 Å of both atoms' shortest: O–In 1.7 per nm² at 2.17 Å, O–Ag 1.7 per nm² at 2.43 Å, Ir–Te 3.4 per nm² at 2.58–2.60 Å, Ir–In 1.7 per nm² at 2.67 Å", "structure": {"cell_A": [[7.834, 0.0, 0.0], [-2.446, 7.442, 0.0], [0.0, 0.0, 50.4]], "symbols": "Te Ag In Te Te Ag In Te Te Ag In Te Te Ag In Te Te Ag In Te Te Ag In Te Te Ag In Te Te Ag In Te Te Ag In Te Te Ag In Te O Ir O O Ir O O Ir O O Ir O O Ir O O Ir O O Ir O O Ir O O Ir O O Ir O O Ir O O Ir O O Ir O O Ir O O Ir O O Ir O O Ir O O Ir O O Ir O O Ir O O Ir O O Ir O O Ir O O Ir O", "substrate_atoms": 40, "positions_from_the_learned_potential_A": [[3.86, 2.85, 8.1], [3.36, 0.16, 8.85], [6.21, 4.16, 8.8], [-1.25, 6.55, 7.6], [2.86, 6.51, 10.44], [-2.17, 7.15, 10.12], [2.59, 3.72, 10.43], [0.02, 2.61, 10.43], [-1.17, 6.5, 12.66], [-1.22, 3.72, 12.68], [3.92, 0.0, 12.68], [3.99, 2.81, 12.7], [0.07, 2.81, 14.96], [2.69, 3.72, 14.97], [0.0, 0.0, 14.97], [2.74, 6.5, 14.99], [3.97, 2.77, 17.25], [3.92, 0.0, 17.27], [-1.22, 3.72, 17.27], [-1.15, 6.53, 17.29], [2.77, 6.53, 19.55], [0.0, 0.0, 19.57], [2.69, 3.72, 19.57], [0.05, 2.77, 19.59], [-1.17, 6.5, 21.85], [-1.22, 3.72, 21.86], [3.92, 0.0, 21.86], [3.99, 2.81, 21.88], [0.07, 2.81, 24.14], [2.69, 3.72, 24.16], [0.0, 0.0, 24.16], [2.74, 6.5, 24.18], [3.97, 2.83, 26.44], [4.24, 0.14, 26.62], [-1.18, 3.76, 26.49], [-1.04, 6.55, 26.43], [2.01, 5.83, 28.67], [4.38, 6.88, 27.69], [4.05, 3.66, 29.12], [-0.42, 2.09, 28.58], [1.78, 0.09, 42.8], [0.2, 0.6, 41.79], [-1.49, 6.38, 40.93], [1.05, 1.78, 40.54], [2.81, 1.5, 39.62], [4.71, 6.84, 38.73], [1.96, 0.33, 38.3], [0.18, 0.57, 37.42], [-1.49, 6.38, 36.58], [1.02, 1.73, 36.09], [2.82, 1.5, 35.24], [4.74, 6.86, 34.39], [1.98, 0.35, 33.89], [0.17, 0.56, 33.04], [-1.47, 6.4, 32.21], [0.97, 1.68, 31.66], [2.81, 1.47, 30.98], [4.72, 6.77, 30.0], [1.91, 5.67, 42.8], [0.32, 6.18, 41.79], [1.08, 4.52, 40.93], [1.17, 7.36, 40.54], [2.93, 7.08, 39.62], [-0.55, 4.98, 38.73], [2.09, 5.91, 38.3], [0.3, 6.15, 37.42], [1.08, 4.52, 36.58], [1.14, 7.31, 36.09], [2.94, 7.08, 35.24], [-0.54, 4.99, 34.4], [2.1, 5.92, 33.91], [0.3, 6.14, 33.05], [1.04, 4.48, 32.2], [1.12, 7.24, 31.68], [2.91, 7.06, 30.78], [-0.68, 4.9, 29.9], [7.05, 1.95, 42.8], [5.46, 2.46, 41.79], [6.22, 0.8, 40.93], [6.31, 3.64, 40.54], [0.24, 3.36, 39.62], [4.59, 1.26, 38.73], [-0.61, 2.19, 38.3], [5.44, 2.43, 37.42], [6.22, 0.8, 36.58], [6.28, 3.59, 36.09], [0.24, 3.36, 35.24], [4.62, 1.28, 34.39], [-0.59, 2.21, 33.9], [5.46, 2.42, 33.03], [6.21, 0.78, 32.2], [6.25, 3.52, 31.61], [0.21, 3.34, 30.74], [4.45, 1.28, 29.96], [4.48, 3.81, 42.8], [2.89, 4.32, 41.79], [3.65, 2.66, 40.93], [3.74, 5.5, 40.54], [5.5, 5.22, 39.62], [2.02, 3.12, 38.73], [4.66, 4.05, 38.3], [2.87, 4.29, 37.42], [3.65, 2.66, 36.58], [3.71, 5.45, 36.09], [5.5, 5.22, 35.24], [2.04, 3.14, 34.39], [4.68, 4.08, 33.88], [2.86, 4.3, 33.03], [3.67, 2.69, 32.2], [3.66, 5.41, 31.64], [5.46, 5.15, 30.78], [2.13, 3.0, 29.97]], "relaxed_positions_A": [[3.86, 2.85, 8.1], [3.36, 0.16, 8.85], [6.21, 4.16, 8.8], [-1.25, 6.55, 7.6], [2.86, 6.51, 10.44], [-2.17, 7.15, 10.12], [2.59, 3.72, 10.43], [0.02, 2.61, 10.43], [-1.17, 6.5, 12.66], [-1.22, 3.72, 12.68], [3.92, 0.0, 12.68], [3.99, 2.81, 12.7], [0.07, 2.81, 14.96], [2.69, 3.72, 14.97], [0.0, 0.0, 14.97], [2.74, 6.5, 14.99], [3.97, 2.77, 17.25], [3.92, 0.0, 17.27], [-1.22, 3.72, 17.27], [-1.15, 6.53, 17.29], [2.77, 6.53, 19.55], [0.0, 0.0, 19.57], [2.69, 3.72, 19.57], [0.05, 2.77, 19.59], [-1.17, 6.5, 21.85], [-1.22, 3.72, 21.86], [3.92, 0.0, 21.86], [3.99, 2.81, 21.88], [0.07, 2.81, 24.14], [2.69, 3.72, 24.16], [0.0, 0.0, 24.16], [2.74, 6.5, 24.18], [3.92, 2.81, 26.46], [4.21, 0.12, 26.55], [-1.24, 3.7, 26.47], [-1.1, 6.5, 26.44], [1.95, 5.88, 28.7], [4.33, 6.91, 27.7], [3.95, 3.79, 29.09], [-0.35, 2.1, 28.59], [1.8, 0.1, 42.81], [0.22, 0.61, 41.79], [-1.47, 6.4, 40.94], [1.07, 1.79, 40.55], [2.83, 1.52, 39.63], [4.73, 6.85, 38.74], [1.98, 0.34, 38.31], [0.2, 0.58, 37.43], [-1.47, 6.39, 36.59], [1.04, 1.74, 36.1], [2.83, 1.51, 35.25], [4.75, 6.86, 34.41], [2.0, 0.36, 33.92], [0.2, 0.58, 33.06], [-1.45, 6.41, 32.23], [1.0, 1.7, 31.7], [2.84, 1.5, 31.0], [4.74, 6.82, 30.09], [1.93, 5.68, 42.81], [0.34, 6.2, 41.79], [1.1, 4.54, 40.94], [1.19, 7.37, 40.55], [2.95, 7.1, 39.63], [-0.53, 4.99, 38.74], [2.11, 5.93, 38.31], [0.32, 6.17, 37.43], [1.1, 4.53, 36.59], [1.16, 7.32, 36.1], [2.96, 7.09, 35.25], [-0.52, 5.0, 34.41], [2.11, 5.92, 33.92], [0.32, 6.15, 33.07], [1.07, 4.51, 32.23], [1.14, 7.26, 31.73], [2.9, 7.05, 30.82], [-0.68, 4.91, 29.95], [7.07, 1.96, 42.81], [5.48, 2.48, 41.79], [6.24, 0.82, 40.94], [6.33, 3.65, 40.55], [0.26, 3.38, 39.63], [4.61, 1.27, 38.74], [-0.59, 2.2, 38.31], [5.46, 2.44, 37.43], [6.24, 0.81, 36.59], [6.3, 3.6, 36.1], [0.26, 3.37, 35.25], [4.63, 1.29, 34.41], [-0.57, 2.21, 33.91], [5.48, 2.43, 33.06], [6.24, 0.79, 32.25], [6.26, 3.51, 31.64], [0.2, 3.33, 30.79], [4.51, 1.27, 30.04], [4.5, 3.82, 42.81], [2.91, 4.34, 41.79], [3.67, 2.68, 40.94], [3.76, 5.51, 40.55], [5.52, 5.24, 39.63], [2.04, 3.13, 38.74], [4.68, 4.07, 38.31], [2.89, 4.3, 37.43], [3.67, 2.67, 36.59], [3.73, 5.46, 36.1], [5.52, 5.23, 35.25], [2.05, 3.14, 34.41], [4.69, 4.08, 33.9], [2.88, 4.31, 33.06], [3.68, 2.67, 32.25], [3.68, 5.41, 31.68], [5.46, 5.15, 30.83], [2.15, 3.07, 30.07]], "largest_force_eV_per_A": 0.067}, "notes_on_the_results": {"warnings": ["The Fermi level has reached r²SCAN's own valence band, whose carriers hold it back, so the barriers are less sure. The edges are read just behind the relaxed atoms.", "A negative barrier's size isn't reliable, since the edges were corrected after the charge had settled, and the k-mesh misses the band's extremum. It means that there is little or no barrier, and that the other is about the gap.", "The joined cell has rearranged, moving an atom of Ag in AgInTe₂ by 1.6 Å, and another search could end elsewhere."]}, "run_times": ["structure search with the learned potential PET-MAD and D3 (112 atoms): 354 s on 16 vCPUs (AMD EPYC).", "r²SCAN+rVV10 potentials and edges of a bulk crystal in our DFT code (8 atoms): 6 s on 16 vCPUs (AMD EPYC).", "HSE06 band edges of a bulk crystal in our DFT code (8 atoms): 16 s on 16 vCPUs (AMD EPYC).", "r²SCAN+rVV10 relaxation of a slab in our DFT code, 3 runs (40 to 112 atoms): 54 to 205 s each on 16 vCPUs (AMD EPYC, Intel Xeon).", "r²SCAN+rVV10 single point of a slab in our DFT code, 3 runs (40 to 112 atoms): 60 to 689 s each on 16 vCPUs (Intel Xeon)."]}